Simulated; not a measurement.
{"series": "The Σ83 (119)[1-10] symmetric tilt boundary in fluorite crystals", "what_changes": "the crystal", "about": "These values are gathered from the members' own records, and the series may have further members that aren't given here. A pair of members is compared in the methods that have both. The methods disagree on it if two put it in opposite orders, each by more than any stated margin, and it's otherwise too close to tell if one is within that margin. Signs are counted likewise. A percentage is null where the mean size is within the margin. Agreement between methods doesn't show that they're right.", "quantities": [{"quantity": "the boundary's energy, in J/m²", "methods_and_checks": [{"for": ["CoSi2"], "about": "DFT at 0 K in the DFT code, on the lowest form that a search with potentials found, but for any that was set aside. r²SCAN relaxed it, and PBEsol and RPBE are single points, scaled to their own bulk volumes. The boundary has the crystal's own composition. The parted faces keep the boundary's repeat, with no larger reconstruction, and may keep part of the boundary. A larger repeat or a further search may find a weaker cut. Our energies of conducting compounds' boundaries have no lab check, as we found no usable measurement."}, {"for": ["NiSi2"], "about": "DFT at 0 K in the DFT code, on the lowest form that a search with potentials found, but for any that was set aside. r²SCAN relaxed it, and PBEsol and RPBE are single points, scaled to their own bulk volumes. The boundary has the crystal's own composition. The parted faces keep the boundary's repeat, or a small multiple of it, with no larger reconstruction, and may keep part of the boundary. A larger repeat or a further search may find a weaker cut. Our energies of conducting compounds' boundaries have no lab check, as we found no usable measurement."}], "members": [{"member": "CoSi2", "note": "So one of another composition may be lower. A lower candidate was set aside, since its grains had distorted to their middles or its relaxation hadn't ended.", "r²SCAN": 1.138, "PBEsol": 1.077, "RPBE": 0.945}, {"member": "NiSi2", "r²SCAN": 0.9, "PBEsol": 0.899, "RPBE": 0.766}], "agreement": {"margin": 0.02, "all methods": {"on_each_member's_sign": {"agree": 2, "disagree": 0}, "on_each_pair's_order": {"agree": 1, "disagree": 0}}, "PBEsol against r²SCAN": {"on_each_member's_sign": {"agree": 2, "disagree": 0}, "on_each_pair's_order": {"agree": 1, "disagree": 0}, "mean_difference": -0.031, "mean_absolute_difference_as_percent_of_the_mean_size": 3.0, "mean_absolute_difference_in_changes_between_members_as_percent_of_their_mean_size": 25.2}, "RPBE against r²SCAN": {"on_each_member's_sign": {"agree": 2, "disagree": 0}, "on_each_pair's_order": {"agree": 1, "disagree": 0}, "mean_difference": -0.163, "mean_absolute_difference_as_percent_of_the_mean_size": 16.0, "mean_absolute_difference_in_changes_between_members_as_percent_of_their_mean_size": 24.8}}}, {"quantity": "the work of separation, in J/m²", "methods_and_checks": [{"for": ["CoSi2"], "about": "DFT at 0 K in the DFT code, on the lowest form that a search with potentials found, but for any that was set aside. r²SCAN relaxed it, and PBEsol and RPBE are single points, scaled to their own bulk volumes. The boundary has the crystal's own composition. The parted faces keep the boundary's repeat, with no larger reconstruction, and may keep part of the boundary. A larger repeat or a further search may find a weaker cut. Our energies of conducting compounds' boundaries have no lab check, as we found no usable measurement."}, {"for": ["NiSi2"], "about": "DFT at 0 K in the DFT code, on the lowest form that a search with potentials found, but for any that was set aside. r²SCAN relaxed it, and PBEsol and RPBE are single points, scaled to their own bulk volumes. The boundary has the crystal's own composition. The parted faces keep the boundary's repeat, or a small multiple of it, with no larger reconstruction, and may keep part of the boundary. A larger repeat or a further search may find a weaker cut. Our energies of conducting compounds' boundaries have no lab check, as we found no usable measurement."}], "members": [{"member": "CoSi2", "note": "So one of another composition may be lower. A lower candidate was set aside, since its grains had distorted to their middles or its relaxation hadn't ended.", "r²SCAN": 3.82, "PBEsol": 4.01, "RPBE": 3.04}, {"member": "NiSi2", "r²SCAN": 2.31, "PBEsol": 2.5, "RPBE": 1.74}], "agreement": {"margin": 0.04, "all methods": {"on_each_member's_sign": {"agree": 2, "disagree": 0}, "on_each_pair's_order": {"agree": 1, "disagree": 0}}, "PBEsol against r²SCAN": {"on_each_member's_sign": {"agree": 2, "disagree": 0}, "on_each_pair's_order": {"agree": 1, "disagree": 0}, "mean_difference": 0.19, "mean_absolute_difference_as_percent_of_the_mean_size": 6.2, "mean_absolute_difference_in_changes_between_members_as_percent_of_their_mean_size": 0.0}, "RPBE against r²SCAN": {"on_each_member's_sign": {"agree": 2, "disagree": 0}, "on_each_pair's_order": {"agree": 1, "disagree": 0}, "mean_difference": -0.675, "mean_absolute_difference_as_percent_of_the_mean_size": 22.0, "mean_absolute_difference_in_changes_between_members_as_percent_of_their_mean_size": 13.9}}}, {"quantity": "the excess volume, in Å³/Å²", "methods_and_checks": [{"for": ["CoSi2"], "about": "DFT at 0 K in the DFT code, on the lowest form that a search with potentials found, but for any that was set aside. r²SCAN relaxed it, and PBEsol and RPBE are single points, scaled to their own bulk volumes. The boundary has the crystal's own composition. The parted faces keep the boundary's repeat, with no larger reconstruction, and may keep part of the boundary. A larger repeat or a further search may find a weaker cut. Our energies of conducting compounds' boundaries have no lab check, as we found no usable measurement."}, {"for": ["NiSi2"], "about": "DFT at 0 K in the DFT code, on the lowest form that a search with potentials found, but for any that was set aside. r²SCAN relaxed it, and PBEsol and RPBE are single points, scaled to their own bulk volumes. The boundary has the crystal's own composition. The parted faces keep the boundary's repeat, or a small multiple of it, with no larger reconstruction, and may keep part of the boundary. A larger repeat or a further search may find a weaker cut. Our energies of conducting compounds' boundaries have no lab check, as we found no usable measurement."}], "members": [{"member": "CoSi2", "note": "So one of another composition may be lower. A lower candidate was set aside, since its grains had distorted to their middles or its relaxation hadn't ended.", "r²SCAN": 0.22}, {"member": "NiSi2", "r²SCAN": 0.32}]}]}